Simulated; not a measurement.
{"reaction": "WCl6 + SiF2 → W(SiClF2)Cl5", "what": "Insertion in the gas: SiF2 inserts into the W–Cl bond.", "about": "One reaction of two uncharged molecules in the gas. The first is a precursor for atomic layer or chemical vapour deposition, a fragment of one or the product of its earlier exchanges, and the other a co-reactant, etchant, by-product or radical that it may meet. Such reactions run where doses overlap, and are only analogues of those on a surface. The reaction was listed by rule, so the same pair may react faster in another way, and its molecules may never have been made. Each is taken as a monomer, though some, such as BH3 and many of Al's, dimerise. Formulas show which atoms are joined, and no multiple bonds.", "method": {"program": "PySCF 2.15.1, in Gaussian basis sets with density fitting. Elements beyond Kr have scalar-relativistic core potentials, and lighter ones no relativity.", "search": "The learned potential OrbMol-v2 searched each molecule's shapes, conformers and spins. It sought the path from random guesses with the bonds half made, and by drawing the free molecules together, and followed each saddle down on both sides. Isomers of one complex are taken to interconvert freely.", "structures": "The lowest few forms of each molecule and the lowest path's saddles were relaxed in ωB97X-D3(BJ), in def2-TZVP with def2-SVP on C and H. So were that path's intermediates, and the reactants' complex and the deepest one where the potential binds them by over 34 kJ/mol, in one whole spin. That functional also gave the harmonic vibrations (by finite differences), the dipoles, the Mayer bond orders and the Hirshfeld charges, whose free atoms are spherical, spin-restricted Hartree–Fock ones."}, "no_result": "No minimum was found in which W(SiClF2)Cl5 stays as it's written. In ωB97X-D3(BJ) its one start relaxed to a form in which a new Cl–Si bond has formed. So no path was sought.", "run_times": ["search over shapes, conformers and spins, with the learned potential OrbMol-v2, 3 runs (3 to 10 atoms): 10 to 42 s each on 4 vCPUs (AMD EPYC).", "ωB97X-D3(BJ) relaxations and vibrations, and single points in four functionals, in PySCF (7 atoms): 543 s on 8 vCPUs (AMD EPYC).", "ωB97X-D3(BJ) relaxations and vibrations, and single points in four functionals, in PySCF (3 atoms): 40 s on 4 vCPUs (AMD EPYC).", "ωB97X-D3(BJ) relaxations and vibrations, and single points in four functionals, in PySCF (10 atoms): 937 s on 16 vCPUs (Intel Xeon)."]}